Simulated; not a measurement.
{"solid": "RuI3", "about": "A crystal that was tested as a rival to conductors in their atomic layer deposition. It may be unstable, or no solid at these temperatures. It was relaxed from 3 structures of databases, of which the lowest goes on, with no shaking. At least one start is another compound's, with an element replaced. No other forms were searched, so this needn't be the lowest or the usual one.", "method": "Plane-wave PAW DFT, with no Hubbard U or spin–orbit coupling. rev-vdW-DF2 made the structures, and the other functionals are single points on those. Each energy had a search for lower electronic states, and is extrapolated to no smearing. optB88-vdW is close kin to rev-vdW-DF2, so their agreement shows little, and RPBE has no dispersion, which leaves layered and molecular crystals strained or unbound. Every functional's thermal terms come from rev-vdW-DF2's harmonic phonons (by phonopy), at a fixed volume, with no electronic, magnetic or configurational entropy. Melting, sublimation and other changes of phase are ignored.", "lab_check": "This sort of solid hasn't been checked against measurements here.", "formation_in_eV_an_atom": {"from": "solid Ru and I₂ as an ideal gas at 1 bar", "static_energy": {"rev-vdW-DF2": -0.359, "r²SCAN+rVV10": -0.442, "optB88-vdW": -0.424, "RPBE": -0.056}, "agreement_on_that": "The methods agree on the sign, and range over 0.39 eV an atom, or 121% of their mean.", "enthalpy_at_298_K": {"rev-vdW-DF2": -0.345, "r²SCAN+rVV10": -0.427, "optB88-vdW": -0.409, "RPBE": -0.041}, "free_energy_at_200_°C": {"rev-vdW-DF2": -0.053, "r²SCAN+rVV10": -0.136, "optB88-vdW": -0.118, "RPBE": 0.25}, "free_energy_at_300_°C": {"rev-vdW-DF2": 0.006, "r²SCAN+rVV10": -0.077, "optB88-vdW": -0.058, "RPBE": 0.31}, "free_energy_at_400_°C": {"rev-vdW-DF2": 0.065, "r²SCAN+rVV10": -0.018, "optB88-vdW": 0.0, "RPBE": 0.368}}, "in_rev-vdW-DF2": {"space_group": "Pmmn (59)", "volume_in_Å³_an_atom": 33.3, "shortest_distances_in_Å": {"I–Ru": 2.655, "Ru–Ru": 2.784}, "structure": {"cell": {"a_Å": 6.226, "b_Å": 12.184, "c_Å": 7.025, "alpha": 90.0, "beta": 90.0, "gamma": 90.0}, "fractional_positions": "Ru 0.2764 0.5000 0.2594; Ru 0.7764 0.0000 0.7406; Ru 0.7236 0.5000 0.2594; Ru 0.2236 0.0000 0.7406; I 0.0000 0.5000 0.9564; I 0.5000 0.0000 0.0436; I 0.5000 0.5000 0.5812; I 0.0000 0.0000 0.4188; I 0.0000 0.6505 0.4110; I 0.5000 0.8495 0.5890; I 0.0000 0.3495 0.4110; I 0.5000 0.1505 0.5890; I 0.0000 0.8384 0.9001; I 0.5000 0.6616 0.0999; I 0.0000 0.1616 0.9001; I 0.5000 0.3384 0.0999"}, "other_forms": [{"space_group": "P3_112 (151)", "higher_by_eV_an_atom": 0.002}, {"space_group": "P6_3/mcm (193)", "higher_by_eV_an_atom": 0.008}], "phonons": {"atoms_in_the_supercell": 32, "highest_in_cm⁻¹_with_no_LO–TO_splitting": 230, "zero_point_energy_in_eV_an_atom": 0.021, "entropy_at_298_K_in_J/K_a_mole_of_formula_units": 179.7}}, "Kohn–Sham_gap_in_eV_on_the_k-mesh,_which_can_miss_the_band_edges_or_a_crossing": {"rev-vdW-DF2": 0.08, "r²SCAN+rVV10": 0.21, "optB88-vdW": 0.09, "RPBE": 0.1}, "run_times": ["rev-vdW-DF2 relaxation of a crystal, 3 runs (8 to 24 atoms): 7 to 19 s each on 16 vCPUs (AMD EPYC).", "rev-vdW-DF2 single point, with a search for lower electronic states, 3 runs (8 to 24 atoms): 13 to 102 s each on 16 vCPUs (AMD EPYC).", "r²SCAN+rVV10 single point, with a search for lower electronic states (16 atoms): 48 s on 16 vCPUs (AMD EPYC).", "optB88-vdW single point, with a search for lower electronic states (16 atoms): 29 s on 16 vCPUs (AMD EPYC).", "RPBE single point, with a search for lower electronic states (16 atoms): 20 s on 16 vCPUs (AMD EPYC).", "rev-vdW-DF2 forces for phonopy's finite displacements, in the DFT code (32 atoms): 70 s on 16 vCPUs (AMD EPYC)."]}